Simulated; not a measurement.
{"formula": "Ca7Ge2NbN9", "space_group": "P2_1/m", "property": "effective masses", "method": {"name": "r²SCAN without spin–orbit coupling or phonons, as the bare bands' conductivity masses, averaged over each edge's carriers at 300 K", "program": "The DFT code and BoltzTraP2 26.3.1", "known_error": "In our tests against HSE06 with spin–orbit coupling, r²SCAN's mean masses were 8% off for the electrons of 12 semiconductors and 13% off for the holes of nine, which were mostly too light."}, "notes": ["A carrier's mass is the harmonic mean over directions.", "The distance to the next band is the least at one k-point, among the states within 0.1 eV of the edge.", "Coordinates of k are in the reciprocal axes of the conventional cell.", "The remaining notes are on the crystal's structure and ground state.", "The gap in r²SCAN is typically 20 to 30% too narrow, by our tests."], "structure": {"cell": {"a": 6.064, "b": 10.076, "c": 9.06, "beta": 92.86}, "sites": [["Ca", "2e", 0.0869, 0.25, 0.2006], ["Ca", "4f", 0.0687, 0.5767, 0.1701], ["Ca", "4f", 0.2482, 0.0769, 0.5063], ["Ca", "4f", 0.4288, 0.5602, 0.835], ["Ge", "2e", 0.3202, 0.25, 0.945], ["Ge", "2e", 0.5445, 0.25, 0.7211], ["Nb", "2e", 0.7219, 0.25, 0.4355], ["N", "2e", 0.2301, 0.25, 0.7361], ["N", "2e", 0.4444, 0.25, 0.3316], ["N", "2e", 0.6371, 0.25, 0.9274], ["N", "4f", 0.117, 0.6011, 0.6575], ["N", "4f", 0.2275, 0.0926, 0.0246], ["N", "4f", 0.36, 0.6042, 0.3747]], "relaxed_in": "r²SCAN", "starting_structure": "a guess, made by putting other elements into another crystal's structure, and relaxing or resizing it with learned potentials"}, "values": {"electron_mass_mₑ": 0.87, "electron_masses_by_direction_mₑ": {"along b": 0.44, "at 15° from [10−1]": 1.2, "at 7° from [101]": 2.9}, "electron_density_of_states_mass_mₑ": 1.1, "effective_density_of_conduction_states_at_300_K_per_cm3": 2.8e+19, "conduction_bottom_at": "Γ", "distance_to_the_next_conduction_band_eV": 0.18, "hole_mass_mₑ": 1.7, "hole_masses_by_direction_mₑ": {"along b": 0.78, "along [10−1]": 2.5, "at 21° from [101]": 24}, "hole_density_of_states_mass_mₑ": 3.6, "effective_density_of_valence_states_at_300_K_per_cm3": 1.7e+20, "valence_top_at": "near k = (0.19, 0, 0.17)", "distance_to_the_next_valence_band_eV": 0.02}, "ground_state": {"method": "r²SCAN", "program": "dft", "energy_above_hull_meV_per_atom": 0, "magnetic_order": "none"}, "run_times": {"this_property": ["r²SCAN single point with band energies, 6 runs (38 atoms, 20 k-points): from 15 s (bands at 21 k-points) to 79 s (bands at 320 k-points) on 16 vCPUs (AMD EPYC), summing to 4.7 min.", "r²SCAN single point with band energies (38 atoms, 20 k-points, bands at 1 k-point): 23 s on 4 vCPUs (AMD EPYC).", "BoltzTraP2, band interpolation and Boltzmann transport (38 atoms, 10 bands, 533 irreducible k-points): 11 s on 4 vCPUs (AMD EPYC).", "Together these used 77 vCPU-minutes."]}}